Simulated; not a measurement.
{"property": "nucleation of a metal on a surface: a small cluster, flat against heaped", "metal": "Ta", "atoms": 2, "substrate": "monolayer MoTe₂", "series": ["Ta clusters on monolayer MoTe₂, by the number of atoms", "Clusters of 2 atoms on monolayer MoTe₂, by the metal", "Clusters of 2 Ta atoms, by the substrate"], "slab": "It's one free-standing layer. Its cell has 48 atoms.", "method": "Plane-wave PAW DFT, with a dipole correction, a 2×2 k-mesh and 0.03 eV of Gaussian smearing, from which the energies are extrapolated to none. r²SCAN+rVV10 (cutoff 450 eV) chose the structures. PBEsol (420 eV) and rev-vdW-DF2 (420 eV) relaxed those again wherever they give a value, with no wider search. Each of these has its own lattice constant. HSE06+D3(BJ) (420 eV) gives single points on r²SCAN+rVV10's structures. In the DFT code each final energy had a search for lower electronic states with collinear spins, which doesn't try every magnetic order. There is no spin–orbit, zero-point or thermal term, and no vibrations were calculated. The free atom is in each method's lowest state, which needn't be the real atom's.", "search": "The learned potentials PET-MAD-S v1.6.0 and PET-OMat-S v1.0.0 (with D3) and a third one relaxed 350 random, grown and altered starts, and any that split or came within 4.3 Å of its periodic image was dropped. r²SCAN+rVV10 at 450 eV on a 1×1 k-mesh shifted off Γ began to relax 13 of their low structures, and went on with 8, of which 3 had the full settings. A potential also chose some of the relaxations' steps, but every structure here ends on DFT's own forces (at most 0.06 eV/Å, or 0.08 in the other relaxed methods).", "definitions": "A cluster is heaped if an atom sits on top of others, or stands over 1.2 Å above one and clearly further from the slab, so an upright one counts. Any other is called flat, and can be tilted, puckered or even three-dimensional. Either may be a saddle. One under which a bond of the slab has parted counts apart, as reacted. Reactions, alloying and defects weren't searched for. But for their difference, the energies are of the lower of flat and heaped, and a positive binding is a gain.", "known_errors": "This method missed our own marks against measurements. In r²SCAN+rVV10, dimers' binding on metals had a median error of 47% (0.09 eV; always guessing the measured median gives 34%), too strong in 6 of 14, with the right sign in 10 of 11 changes over 0.1 eV. Lone atoms' binding, nearly all on metals, had a median error of 26% (0.53 eV; always guessing the measured median gives 15%), too strong in 21 of 26, with the right sign in 48 of 62 changes over 0.1 eV. Whether the flat cluster of six is the lower gave the observed wetting in 50 of 59 pairs, and wrongly said 'wets' in 9 and 'does not wet' in 0, while guessing that metals alone are wetted gets 50. No nitride, silica or passivated face was among these. A search of twice the effort from another seed, on 25 random pairs of this sort, ended over 0.1 eV lower for 8 of 129 structures and as much higher for 1 (by at most 1.2 eV, or 11% of that one's binding against free atoms). It found 6 forms that the first hadn't, and missed 3. With a denser mesh (and a metal one layer thicker) or a wider sheet, the binding per atom of 12 clusters of four against free atoms moved by at most 0.09 eV (2%). Heaped less flat moved by at most 0.11 eV (10% of its mean size), but for one case whose new search missed the lowest heap, by 2.0 eV.", "doubts": ["Some of these results are doubtful; see the notes after them."], "energies_eV": {"heaped less flat, for the whole cluster (positive if flat is lower)": {"r²SCAN+rVV10": 1.26, "HSE06+D3(BJ)": 1.44}, "binding per atom, against lone adatoms": {"r²SCAN+rVV10": 1.09, "HSE06+D3(BJ)": 1.11}, "binding of the last atom, against a lone adatom": {"r²SCAN+rVV10": 2.18, "HSE06+D3(BJ)": 2.22}, "energy per atom over the bulk metal": {"r²SCAN+rVV10": 4.77, "PBEsol": 4.63, "rev-vdW-DF2": 4.57}, "binding per atom, against free atoms": {"r²SCAN+rVV10": 3.53, "PBEsol": 4.31, "rev-vdW-DF2": 3.69, "HSE06+D3(BJ)": 3.64}}, "agreement_on_the_sign": {"heaped less flat, for the whole cluster (positive if flat is lower)": "all 2 methods agree", "binding per atom, against lone adatoms": "all 4 methods agree"}, "changes_of_form": ["In PBEsol the heaped cluster became flat.", "In rev-vdW-DF2 the heaped cluster became flat.", "Of the heaped structures that r²SCAN+rVV10 followed, 4 became flat. So the one that is given may be barely stable, or a saddle."], "structures_in_r²SCAN+rVV10": {"surface_cell_ang": [[14.16, 0.0], [7.08, 12.26]], "flat": {"shape": "a line", "raised_atoms": 0, "distances_between_neighbours_ang": [2.5], "each_atom's_nearest_in_the_slab_ang": ["Te 2.58, Te 2.67", "Te 2.58, Te 2.67"], "heights_over_the_clean_slab's_highest_atom_but_H_ang": [1.64, 1.64], "largest_move_of_a_slab_atom_but_H_ang": 0.37, "bader_charge_e": 1.08, "atoms'_Hirshfeld_moments_muB": [-0.6, 0.6], "moment_of_the_cell_muB": 0.0, "highest_filled_and_lowest_empty_level_on_the_mesh_from_the_vacuum_eV": [-4.05, -3.64], "binding_within_the_cluster_lifted_off_and_frozen_eV": 3.43, "binding_of_that_frozen_cluster_to_the_slab_eV": 3.64, "distance_to_its_periodic_image_ang": 11.7, "atoms_from_its_middle_ang": ["Ta -0.63 1.08 0.00", "Ta 0.63 -1.08 0.00"], "nearest_slab_atoms_ang": ["Te -1.32 -0.76 -1.68", "Te 0.94 2.55 -1.59", "Te 2.68 -0.46 -1.59", "Te -2.74 2.47 -1.59", "Te 0.77 -3.61 -1.59"]}, "heaped": {"shape": "a line", "raised_atoms": 1, "distances_between_neighbours_ang": [2.21], "each_atom's_nearest_in_the_slab_ang": ["Te 4.37", "Te 2.82, Te 2.87, Te 2.96"], "heights_over_the_clean_slab's_highest_atom_but_H_ang": [4.09, 2.02], "largest_move_of_a_slab_atom_but_H_ang": 0.06, "bader_charge_e": 0.39, "atoms'_Hirshfeld_moments_muB": [0.9, -0.6], "moment_of_the_cell_muB": 0.0, "highest_filled_and_lowest_empty_level_on_the_mesh_from_the_vacuum_eV": [-4.17, -3.74], "binding_within_the_cluster_lifted_off_and_frozen_eV": 4.0, "binding_of_that_frozen_cluster_to_the_slab_eV": 1.8, "distance_to_its_periodic_image_ang": 13.6, "atoms_from_its_middle_ang": ["Ta -0.38 0.07 1.04", "Ta 0.38 -0.07 -1.04"], "nearest_slab_atoms_ang": ["Te -1.25 -1.10 -3.09", "Te 0.49 1.94 -3.08", "Te 2.27 -1.12 -3.05"]}}, "states_in_HSE06+D3(BJ)": {"flat": {"moment_of_the_cell_muB": 0.0, "highest_filled_and_lowest_empty_level_on_the_mesh_from_the_vacuum_eV": [-4.12, -3.43]}, "heaped": {"moment_of_the_cell_muB": 0.0, "highest_filled_and_lowest_empty_level_on_the_mesh_from_the_vacuum_eV": [-4.07, -3.35]}, "clean slab": {"band_edges_from_the_vacuum_on_a_3x3_mesh_through_Gamma_eV": [-5.21, -3.7]}, "D3's_part_of_heaped_less_flat_which_can_jump_with_coordination_eV": 0.41}, "lone_adatom": {"binding_against_the_free_atom_eV": {"r²SCAN+rVV10": 2.44, "HSE06+D3(BJ)": 2.53}, "in_r²SCAN+rVV10": {"each_atom's_nearest_in_the_slab_ang": ["Te 2.68, Te 2.68, Te 2.68"], "heights_over_the_clean_slab's_highest_atom_but_H_ang": [1.62], "largest_move_of_a_slab_atom_but_H_ang": 0.14, "bader_charge_e": 0.6, "atoms'_Hirshfeld_moments_muB": [2.8], "moment_of_the_cell_muB": 5.0, "highest_filled_and_lowest_empty_level_on_the_mesh_from_the_vacuum_eV": [-4.37, -3.73]}}, "free_atom's_unpaired_electrons": {"r²SCAN+rVV10": 3.0, "PBEsol": 3.0, "rev-vdW-DF2": 3.0, "HSE06+D3(BJ)": 3.0}, "bulk_metal_cohesive_energy_eV": {"r²SCAN+rVV10": 8.31, "PBEsol": 8.93, "rev-vdW-DF2": 8.26}, "clean_slab_in_r²SCAN+rVV10": {"band_edges_from_the_vacuum_on_a_3x3_mesh_through_Gamma_eV": [-5.07, -3.9]}, "notes_on_the_results": {"doubts": ["With 1 Ta a reacted structure lies lower in r²SCAN+rVV10, so the intact ones that the energies use are only metastable.", "The program questioned the state or energy of the lone adatom in r²SCAN+rVV10 (unconfirmed_state)."]}, "run_times": ["relaxations with a learned potential, and not DFT, 6 runs (49 to 50 atoms): 1 to 11 s each on one shared H100.", "search for a cluster's structures on the learned potential PET-MAD-S v1.6.0, 2 runs (49 to 50 atoms): 165 to 215 s each on 8 vCPUs (AMD EPYC).", "search for a cluster's structures on the learned potential PET-OMat-S v1.0.0, 2 runs (49 to 50 atoms): 114 to 177 s each on 8 vCPUs (AMD EPYC).", "r²SCAN+rVV10 points of a first look at a cluster, in the DFT code, 7 runs (49 to 50 atoms): 220 to 529 s each on 8 vCPUs (AMD EPYC, AMD EPYC 9755, Intel Xeon).", "r²SCAN+rVV10 points of a first look at a cluster (first steps chosen on PET-MAD-S v1.6.0, corrected to them), in the DFT code, 6 runs (49 to 50 atoms): 162 to 668 s each on 8 vCPUs (AMD EPYC, AMD EPYC 9755, Intel Xeon).", "r²SCAN+rVV10 points of a first look at a cluster (first steps chosen on PET-OMat-S v1.0.0, corrected to them), in the DFT code, 7 runs (49 to 50 atoms): 161 to 440 s each on 8 vCPUs (AMD EPYC, AMD EPYC 9755, Intel Xeon).", "r²SCAN+rVV10 points that relax a cluster (first steps chosen on PET-OMat-S v1.0.0, corrected to them), in the DFT code, 4 runs (50 atoms): 66 to 1,367 s each on 8 vCPUs (AMD EPYC, Intel Xeon).", "r²SCAN+rVV10 points that relax a cluster (first steps chosen on PET-MAD-S v1.6.0, corrected to them), in the DFT code, 5 runs (49 to 50 atoms): 131 to 726 s each on 8 vCPUs (AMD EPYC, AMD EPYC 9755, Intel Xeon).", "r²SCAN+rVV10 points that relax a cluster, in the DFT code (50 atoms): 269 s on 8 vCPUs (Intel Xeon).", "r²SCAN+rVV10 points that relax a cluster, with the search for lower states (first steps chosen on PET-OMat-S v1.0.0, corrected to them), in the DFT code (50 atoms): 1,701 s on 16 vCPUs (Intel Xeon).", "r²SCAN+rVV10 points that relax a cluster, with the search for lower states (first steps chosen on PET-MAD-S v1.6.0, corrected to them), in the DFT code, 4 runs (49 to 50 atoms): 556 to 3,300 s each on 16 vCPUs (AMD EPYC, Intel Xeon).", "PBEsol points that relax a cluster, with the search for lower states (first steps chosen on PET-MAD-S v1.6.0, corrected to them), in the DFT code, 3 runs (49 to 50 atoms): 199 to 894 s each on 16 vCPUs (AMD EPYC).", "rev-vdW-DF2 points that relax a cluster, with the search for lower states (first steps chosen on PET-MAD-S v1.6.0, corrected to them), in the DFT code, 3 runs (49 to 50 atoms): 328 to 1,190 s each on 16 vCPUs (Intel Xeon).", "HSE06+D3(BJ) single point of a cluster on its slab, with the search for lower states, in the DFT code, 3 runs (49 to 50 atoms): 138 to 225 s each on one H100.", "r²SCAN+rVV10 single points of a cluster lifted off its slab, with the search for lower states, in the DFT code, 2 runs (2 atoms): 76 to 80 s each on 8 vCPUs (AMD EPYC).", "r²SCAN+rVV10 scan of a sheet's lattice constant in the DFT code (3 atoms): 17 s on 8 vCPUs (AMD EPYC).", "r²SCAN+rVV10 relaxation of a clean slab (48 atoms): 267 s on 16 vCPUs (AMD EPYC).", "test of whether clusters break a slab's bonds, on the learned potential PET-MAD-S v1.6.0 (52 atoms): 67 s on 4 vCPUs (AMD EPYC).", "test of whether clusters break a slab's bonds, on the learned potential PET-OMat-S v1.0.0 (52 atoms): 56 s on 4 vCPUs (Intel Xeon).", "drawing of a cluster's random starts, 14 runs (49 to 54 atoms): 3 to 4 s each on 4 vCPUs (AMD EPYC, Intel Xeon).", "PBEsol scan of a sheet's lattice constant in the DFT code (3 atoms): 17 s on 8 vCPUs (AMD EPYC).", "PBEsol relaxation of a clean slab, 2 runs (48 atoms): 13 to 83 s each on 16 vCPUs (AMD EPYC).", "rev-vdW-DF2 scan of a sheet's lattice constant in the DFT code (3 atoms): 22 s on 8 vCPUs (AMD EPYC).", "rev-vdW-DF2 relaxation of a clean slab, 2 runs (48 atoms): 18 to 296 s each on 16 vCPUs (AMD EPYC, Intel Xeon).", "r²SCAN+rVV10 single point of a clean slab, with the search for lower states, in the DFT code (48 atoms): 233 s on 16 vCPUs (AMD EPYC).", "r²SCAN+rVV10 states of a free atom in the DFT code (1 atoms): 49 s on 8 vCPUs (AMD EPYC).", "r²SCAN+rVV10 relaxation of a bulk metal in the DFT code (1 atoms): 12 s on 8 vCPUs (AMD EPYC).", "r²SCAN+rVV10 single point of a clean slab, for its band edges, in the DFT code (48 atoms): 7 s on one H200.", "PBEsol single point of a clean slab, with the search for lower states, in the DFT code (48 atoms): 52 s on 16 vCPUs (AMD EPYC).", "PBEsol states of a free atom in the DFT code (1 atoms): 16 s on 8 vCPUs (AMD EPYC).", "PBEsol relaxation of a bulk metal in the DFT code (1 atoms): 8 s on 8 vCPUs (AMD EPYC).", "rev-vdW-DF2 single point of a clean slab, with the search for lower states, in the DFT code (48 atoms): 66 s on 16 vCPUs (AMD EPYC).", "rev-vdW-DF2 states of a free atom in the DFT code (1 atoms): 31 s on 8 vCPUs (AMD EPYC).", "rev-vdW-DF2 relaxation of a bulk metal in the DFT code (1 atoms): 11 s on 8 vCPUs (AMD EPYC).", "HSE06+D3(BJ) single point of a clean slab, with the search for lower states, in the DFT code (48 atoms): 43 s on one H200.", "HSE06+D3(BJ) states of a free atom in the DFT code (1 atoms): 51 s on 8 vCPUs (AMD EPYC).", "HSE06+D3(BJ) single point of a clean slab, for its band edges, in the DFT code (48 atoms): 14 s on one H200."]}